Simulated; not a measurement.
{"material": "Pm-3m NdZn(100) on P4/nmm WO₃(001)", "family": "metals on semiconductors and insulators", "design": {"substrate": "WO3", "film": "NdZn", "fit": 1}, "method": "One abrupt interface between two stoichiometric slabs in vacuum, at 0 K, with the film strained to the substrate. Indices are on the axes of each space group's standard setting. Each crystal was relaxed beforehand in r²SCAN+rVV10 in VASP. The learned potential PET-MAD ranked its faces and endings, and with D3 chose the arrangement, and but for magnetic metals and some other magnets set the film's thinning and inner displacements and each slab's far face, which DFT holds as they are. r²SCAN+rVV10 in our DFT code (PAW, 480 eV, dipole correction) relaxed up to 6 Å on each side of the interface, and the same atoms of each slab alone, for up to three pairs of endings. The values are those of the pair with the highest work of separation less the cost of its two cuts, which is the potential's less what the bare slabs gain in DFT. Band edges are those of the unstrained bulk crystals in HSE06, plus any spin–orbit shift from r²SCAN in VASP, lined up by the atoms' potentials in each slab's middle, and followed to the interface along any field there.", "check_against_measurements": {"summary": "The barriers were compared with published measurements on 249 pairs, whatever face was measured and with a pair's two barriers related by its measured gap, and were 0.45 eV off for electrons and 0.53 for holes (root mean square), with the largest misses on wide gaps. Their differences between two substrates under one metal beat predicting none, though for electrons only narrowly without the gaps of over 5 eV, but those between two metals on one substrate didn't: they were 0.44 eV off against 0.38, though 70% of those measured at 0.2 eV or more had the right sign. The works were compared with those of 62 pairs, mostly from liquid drops on ceramics or glass and then raised by 28% (the median by which the solid metals' calculated surface energies exceed their liquids' measured surface tensions), and were 0.76 J/m² too high on average, most of all on nitrides, SiC and diamond, and their differences were worse than predicting none (1.04 against 0.54 J/m²). The dipole is unchecked. Where two metals' barriers were calculated to differ by 0.65 eV or more, the measured difference was typically a third of that, so a ranking of metals is the calculation's, and may not hold in real contacts. The 25 electron barriers that were calculated at 0.6 eV or less, with 1.5 eV or more for holes, were 0.5 eV too low on average. About a fifth of the library was added after this comparison: most of its magnets, ordered alloys and semimetals, every crystal of over 24 atoms, and those with Pr, Nd or a noble gas. Eleven electron barriers with those metals, seven of them Cr's, were then 0.77 eV off, or 0.43 without Cr on BN, which was 2.2 eV too low. Three more were stopped unfinished.", "properties": {"electron barrier": {"bar": "missed, with an error in a change of substrate of 0.63 eV, against a bar of 0.40 and 1.31 for predicting no change", "least_change_taken_as_resolved": "0.65 eV"}, "hole barrier": {"bar": "missed, with an error in a change of substrate of 0.80 eV, against a bar of 0.40 and 1.71 for predicting no change", "least_change_taken_as_resolved": "0.8 eV"}}, "failed": {"a barrier's change between two metals on one substrate": "an error of 0.44 eV, against a bar of 0.40 and 0.38 for predicting no change", "work of separation": "an error in a change of 1.04 J/m², against a bar of 0.45 and 0.54 for predicting no change"}}, "known_limit": "Against measurements of liquid metals on crystals with a gap, this method's works of separation did worse than predicting no change. They are those of ideal, clean faces, and can be many times the measured ones, above all on diamond, SiC and nitrides.", "warnings": ["The 4f electrons of Nd are held in the core, as for a trivalent atom, by pslibrary's PAW files with an added f projector that was set by agreement with VASP.", "Nothing tests how far the two crystals would react in time, or whether this interface could be grown. Other faces, endings or oxygen contents can give very different values."], "caution": "Some of these results are doubtful; see the notes after them.", "substrate": {"formula": "WO3", "space_group": "P4/nmm", "lattice_lengths_A": [5.302, 5.302, 3.92], "face": "(001)", "cells_in_the_ending": 1, "outer_planes_before_relaxing": "O, WO₄ at 2.0 Å, W at 2.3 Å (the cut goes through a plane of O₂, and leaves it partly filled, with O)", "on_the_relaxed_bare_face": "each element's outermost atom lies at a depth of 0.0 Å for O and 1.7 Å for W", "hse06_gap_eV": 1.66, "r2scan_rvv10_gap_without_spin_orbit_coupling_eV": 0.94, "spin_orbit_coupling_included": true, "bare_ionisation_energy_eV": 8.55, "bare_electron_affinity_eV": 6.88}, "film": {"formula": "NdZn", "space_group": "Pm-3m", "lattice_lengths_A": [3.652, 3.652, 3.652], "face": "(100)", "cells_in_the_ending": 1, "outer_planes_before_relaxing": "Nd, Zn at 1.8 Å", "on_the_relaxed_bare_face": "each element's outermost atom lies at a depth of 0.0 Å for Nd and 1.5 Å for Zn", "note": "The lattice lengths are the unstrained crystal's, and the bare levels the strained film's.", "bare_work_function_eV": 2.9}, "fit": "2 cells of NdZn(100) on 1 of WO₃(001), with [01-1] along [100], in 28.1 Å² and 64 atoms; the film is strained by +2.7% and +2.7% in the plane and −4.2% along its normal", "values": {"electron_barrier_eV": -1.01, "hole_barrier_eV": 2.67, "work_of_separation_J_per_m2": 3.81, "shortest_distance_across_A": 2.14, "interface_dipole_eV": -2.98}, "standard_errors": {"electron_barrier_eV": 1.01, "hole_barrier_eV": 1.01, "interface_dipole_eV": 1.01}, "definitions": {"electron_barrier_eV": "The substrate's conduction edge less the Fermi level.", "hole_barrier_eV": "The Fermi level less the substrate's valence edge.", "work_of_separation_J_per_m2": "The energy to part the interface into two relaxed slabs, with the film still strained.", "shortest_distance_across_A": "The shortest distance between an atom of the substrate and one of the film.", "interface_dipole_eV": "How far joining raises the film's levels against the substrate's, from where a common vacuum level puts them.", "standard_errors": "Rough allowances for tied endings, a field in a slab, charge in r²SCAN's bands or a semimetal's gap on the k-mesh. They aren't statistical, and leave out the method's own error."}, "search": ["the learned potential PET-MAD, with D3's dispersion, relaxed 32 placings of 2 pairs of endings, and has a work of separation of 3.96 J/m² for this one", "WO₃ ends, before relaxing and in one cell of its face, in O, WO₄ at 2.0 Å, W at 2.3 Å (the cut goes through a plane of O₂, and leaves it partly filled, with O)", "NdZn ends, before relaxing and in one cell of its face, in Nd, Zn at 1.8 Å", "the potential has no spin, and was given La in place of Nd"], "other_endings": [], "bonding": "shortest distance across 2.14 Å (Zn–O, the film's atom first); contacts within 1.17 times their covalent radii and 0.7 Å of both atoms' shortest: Zn–O 3.6 per nm² at 2.14 Å, Nd–O 42.7 per nm² at 2.51–2.79 Å", "structure": {"cell_A": [[5.302, 0.0, 0.0], [0.0, 5.302, 0.0], [0.0, 0.0, 50.4]], "symbols": "O W O O O O W O O W O O O O W O O W O O O O W O O W O O O O W O O W O O O O W O O W O O O O W O Zn Nd Zn Nd Zn Nd Zn Nd Zn Nd Zn Nd Zn Nd Zn Nd", "substrate_atoms": 48, "positions_from_the_learned_potential_A": [[5.3, 2.65, 6.85], [0.01, 2.65, 8.53], [3.95, 1.3, 8.81], [1.35, 1.3, 8.81], [1.35, 4.01, 8.8], [3.94, 4.0, 8.8], [2.66, 0.0, 9.23], [5.3, 2.66, 10.86], [2.65, 5.3, 10.94], [0.0, 2.65, 12.61], [3.98, 1.33, 12.87], [1.33, 1.33, 12.87], [1.33, 3.98, 12.87], [3.98, 3.98, 12.87], [2.65, 0.0, 13.12], [0.0, 2.65, 14.78], [2.65, 0.0, 14.88], [0.0, 2.65, 16.53], [3.98, 1.33, 16.79], [1.33, 1.33, 16.79], [1.33, 3.98, 16.79], [3.98, 3.98, 16.79], [2.65, 0.0, 17.05], [0.0, 2.65, 18.7], [2.65, 0.0, 18.8], [0.0, 2.65, 20.45], [3.98, 1.33, 20.71], [1.33, 1.33, 20.71], [1.33, 3.98, 20.71], [3.98, 3.98, 20.71], [2.65, 0.0, 20.97], [0.0, 2.65, 22.62], [2.65, 0.0, 22.72], [0.0, 2.65, 24.37], [3.98, 1.33, 24.63], [1.33, 1.33, 24.63], [1.33, 3.98, 24.63], [3.98, 3.98, 24.63], [2.66, 0.0, 24.69], [5.19, 2.59, 26.56], [2.71, 0.04, 26.69], [5.27, 2.64, 28.27], [4.01, 1.33, 28.94], [1.28, 1.37, 28.79], [1.26, 3.96, 28.57], [3.98, 3.91, 28.87], [2.62, 5.29, 28.52], [2.52, 5.21, 30.64], [5.3, 2.63, 43.55], [5.29, 5.28, 41.9], [5.29, 2.64, 40.04], [5.29, 5.29, 38.17], [5.29, 2.64, 36.43], [5.29, 5.28, 34.55], [5.24, 2.6, 32.44], [0.01, 5.26, 30.63], [2.64, 5.28, 43.55], [2.64, 2.63, 41.9], [2.64, 5.29, 40.04], [2.64, 2.64, 38.17], [2.64, 5.29, 36.43], [2.63, 2.63, 34.55], [2.7, 0.03, 32.75], [2.61, 2.64, 30.63]], "relaxed_positions_A": [[5.3, 2.65, 6.85], [0.01, 2.65, 8.53], [3.95, 1.3, 8.81], [1.35, 1.3, 8.81], [1.35, 4.01, 8.8], [3.94, 4.0, 8.8], [2.66, 0.0, 9.23], [5.3, 2.66, 10.86], [2.65, 5.3, 10.94], [0.0, 2.65, 12.61], [3.98, 1.33, 12.87], [1.33, 1.33, 12.87], [1.33, 3.98, 12.87], [3.98, 3.98, 12.87], [2.65, 0.0, 13.12], [0.0, 2.65, 14.78], [2.65, 0.0, 14.88], [0.0, 2.65, 16.53], [3.98, 1.33, 16.79], [1.33, 1.33, 16.79], [1.33, 3.98, 16.79], [3.98, 3.98, 16.79], [2.65, 0.0, 17.05], [0.0, 2.65, 18.7], [2.65, 0.0, 18.8], [0.0, 2.65, 20.45], [3.98, 1.33, 20.71], [1.33, 1.33, 20.71], [1.33, 3.98, 20.71], [3.98, 3.98, 20.71], [2.65, 0.0, 20.97], [0.0, 2.65, 22.62], [2.65, 0.0, 22.72], [0.0, 2.65, 24.37], [3.98, 1.33, 24.63], [1.33, 1.33, 24.63], [1.33, 3.98, 24.63], [3.98, 3.98, 24.63], [2.65, 0.0, 24.71], [5.25, 2.61, 26.57], [2.68, 0.02, 26.7], [5.29, 2.65, 28.29], [4.02, 1.34, 28.96], [1.32, 1.38, 28.83], [1.27, 3.97, 28.73], [3.99, 3.94, 28.86], [2.64, 5.3, 28.53], [2.54, 5.22, 30.58], [5.32, 2.65, 43.26], [5.31, 5.3, 41.61], [5.31, 2.66, 39.75], [5.31, 5.31, 37.88], [5.31, 2.65, 36.14], [5.32, 5.31, 34.37], [5.29, 2.64, 32.44], [0.03, 5.3, 30.65], [2.66, 5.3, 43.26], [2.66, 2.65, 41.61], [2.66, 5.31, 39.75], [2.66, 2.65, 37.88], [2.66, 5.31, 36.14], [2.65, 2.66, 34.37], [2.72, 0.05, 32.71], [2.65, 2.68, 30.65]], "largest_force_eV_per_A": 0.079}, "notes_on_the_results": {"warnings": ["Alone, the slab of WO₃ carries a field, by which its bare levels were moved 0.14 eV.", "WO₃'s bare levels, and so the dipole, are those of its partly filled plane, and may be far from a real surface's. So may the line-up, where the crystals hardly bond.", "The Fermi level has reached r²SCAN's own conduction band, whose carriers hold it back, so the barriers are less sure. The edges are read just behind the relaxed atoms.", "A negative barrier's size isn't reliable, since the edges were corrected after the charge had settled, and the k-mesh misses the band's extremum. It means that there is little or no barrier, and that the other is about the gap."]}, "run_times": ["structure search with the learned potential PET-MAD and D3 (64 atoms): 240 s on 16 vCPUs (AMD EPYC).", "r²SCAN+rVV10 potentials and edges of a bulk crystal in our DFT code (8 atoms): 8 s on 16 vCPUs (Intel Xeon).", "HSE06 band edges of a bulk crystal in our DFT code (8 atoms): 5 s on 16 vCPUs (AMD EPYC).", "r²SCAN+rVV10 relaxation of a slab in our DFT code, 2 runs (48 to 64 atoms): 122 to 212 s each on 16 vCPUs (Intel Xeon).", "r²SCAN+rVV10 single point of a slab in our DFT code, 2 runs (48 to 64 atoms): 100 to 118 s each on 16 vCPUs (Intel Xeon).", "r²SCAN+rVV10 relaxation of a slab in our DFT code (16 atoms): 165 s on 16 vCPUs (Intel Xeon).", "r²SCAN+rVV10 single point of a slab in our DFT code (16 atoms): 44 s on 16 vCPUs (Intel Xeon)."]}